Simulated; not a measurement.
{"formula": "LaY3O6", "space_group": "C2", "property": "surface energy and band edges", "of": {"face": "(0 1 1)", "terminations": ["3 O, with 3 O at 0.13 Å and 6 O at 0.39 Å beneath it as cut", "3 O, with 5 O at 0.34 Å beneath it as cut"]}, "method": {"name": "r²SCAN on a slab", "program": "dft"}, "notes": ["The cut breaks 8.9 Y–O (2.24 to 2.40 Å) and 3.0 La–O (2.37 to 2.45 Å) bonds per nm², for the two new faces together.", "The slab's two sides differ, so its energy and stress are their means, and any pair of numbers is in the order of the terminations.", "The slab is bare and stoichiometric. A learned potential (PET-OMat) chose its cut.", "The remaining notes are on the crystal's structure and ground state.", "The gap in r²SCAN is typically 20 to 30% too narrow, by our tests."], "caution": "Some of these results are doubtful; see the notes after them.", "values": {"mean_surface_energy_J_per_m2": null, "ionisation_energy_eV": null, "electron_affinity_eV": null}, "structure": {"cell": {"a": 15.293, "b": 10.789, "c": 10.785, "beta": 134.85}, "sites": [["La", "2a", 0, 0, 0], ["La", "2a", 0, 0.4939, 0], ["La", "4c", 0.03, 0.7764, 0.2831], ["Y", "2b", 0, 0.0609, 0.5], ["Y", "2b", 0, 0.5543, 0.5], ["Y", "4c", 0.0344, 0.2758, 0.7812], ["Y", "4c", 0.2415, 0.2789, 0.7386], ["Y", "4c", 0.2485, 0.5261, 0.9667], ["Y", "4c", 0.2487, 0.0262, 0.5339], ["Y", "4c", 0.2497, 0.2742, 0.249], ["O", "4c", 0.1056, 0.4049, 0.7045], ["O", "4c", 0.114, 0.1517, 0.0087], ["O", "4c", 0.1152, 0.1755, 0.4747], ["O", "4c", 0.1156, 0.9096, 0.5266], ["O", "4c", 0.1232, 0.3699, 0.2684], ["O", "4c", 0.1227, 0.6482, 0.2189], ["O", "4c", 0.123, 0.6698, 0.7568], ["O", "4c", 0.1317, 0.8761, 0.993], ["O", "4c", 0.1519, 0.1361, 0.7811], ["O", "4c", 0.1534, 0.6302, 0.5256], ["O", "4c", 0.1565, 0.4112, 0.0219], ["O", "4c", 0.1591, 0.9171, 0.2917]], "relaxed_in": "r²SCAN", "starting_structure": "a guess, made by putting other elements into another crystal's structure, and relaxing or resizing it with learned potentials", "slab": {"atoms": 240, "thickness_A": 18.7, "surface_cell": {"a": 15.26, "b": 15.29, "gamma": 119.9}}}, "ground_state": {"method": "r²SCAN", "program": "dft", "energy_above_hull_meV_per_atom": 22, "magnetic_order": "none"}, "notes_on_the_results": {"notes": ["As cut, the slab has an electric field inside, from a polar cut or from charge that passes between its sides, and it wasn't relaxed. Another termination of this face needn't have one. Such a field tilts a slab's levels, and makes its energy depend on its thickness. So its figures are unreliable, and none is given as a value."], "on_the_method": {"known_error": "None applies, since it gives no value."}}, "run_times": {"this_property": ["The learned potential PET-OMat, first guess at the structure, which DFT may not use (40 atoms): 14 s on 4 vCPUs (AMD EPYC).", "The learned potential PET-OMat, screening and relaxations of candidate slabs, 6 runs: from 52 s (at most 128 atoms, 1 face) to 12 min (at most 128 atoms, 12 faces) on 16 vCPUs (Intel Xeon), summing to 23 min.", "r²SCAN single point, 22 runs: from 18 s (40 atoms, 36 k-points) to 4.9 min (240 atoms, 4 k-points, cell with vacuum) on 16 vCPUs (AMD EPYC), summing to 32 min.", "r²SCAN relaxation in a fixed cell, 6 runs (4 k-points, cell with vacuum): from 39 s (80 atoms, 5 steps) to 95 s (120 atoms, 6 steps) on 16 vCPUs (AMD EPYC), summing to 6.7 min.", "r²SCAN single point with band energies, 3 runs (120 atoms, 9 k-points, bands at 14 k-points, cell with vacuum): 3.4 to 3.9 min each on 16 vCPUs (AMD EPYC), summing to 11 min.", "r²SCAN single point with band energies, 2 runs (40 atoms, bands at 1 k-point): 36 s (2×2×2 k-mesh) and 53 s (16 k-points) on 4 vCPUs (AMD EPYC).", "HSE06 single point with band energies (40 atoms, 2×2×2 k-mesh, bands at 1 k-point): 38 s on 16 vCPUs (AMD EPYC).", "HSE06 single point, 3 runs (80 atoms, 4 k-points, cell with vacuum): 41 to 60 min each on 32 vCPUs (AMD EPYC), summing to 2.5 h.", "Together these used 99 vCPU-hours.", "These runs were for 8 cuts of its faces together."]}}